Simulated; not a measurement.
{"formula": "Ag3TaSe3S", "space_group": "R3m", "property": "effective masses", "method": {"name": "r²SCAN+rVV10 without spin–orbit coupling or phonons, as the bare bands' conductivity masses, averaged over each edge's carriers at 300 K", "program": "The DFT code and BoltzTraP2 26.3.1", "known_error": "In our tests against HSE06 with spin–orbit coupling, r²SCAN's mean masses were 8% off for the electrons of 12 semiconductors and 13% off for the holes of nine, which were mostly too light."}, "notes": ["A carrier's mass is the harmonic mean over directions.", "The distance to the next band is the least at one k-point, among the states within 0.1 eV of the edge.", "Spin–orbit coupling on its heavy atoms can change the masses markedly.", "Coordinates of k are in the reciprocal axes of the conventional cell.", "The remaining notes are on the crystal's structure and ground state.", "r²SCAN+rVV10 puts Cu's and Ag's filled d levels too high, so such a compound's gap is typically 0.6 to 1.1 eV too narrow, and can close."], "caution": "Some of these results are doubtful; see the notes after them.", "values": {"electron_mass_mₑ": 0.88, "electron_masses_by_direction_mₑ": {"in the ab plane": 0.95, "along c": 0.78}, "electron_density_of_states_mass_mₑ": 0.93, "effective_density_of_conduction_states_at_300_K_per_cm3": 2.3e+19, "conduction_bottom_at": "Γ", "distance_to_the_next_conduction_band_eV": 0.34, "hole_mass_mₑ": 0.86, "hole_masses_by_direction_mₑ": {"in the ab plane": 0.85, "along c": 0.9}, "hole_density_of_states_mass_mₑ": 0.91, "effective_density_of_valence_states_at_300_K_per_cm3": 2.2e+19, "valence_top_at": "zone-boundary point k = (0, 0, 1.5)", "distance_to_the_next_valence_band_eV": 0.05}, "structure": {"cell": {"a": 8.52, "c": 10.894}, "sites": [["Ag", "9b", 0.1667, 0.8333, 0], ["Ta", "3a", 0, 0, 0.1669], ["Se", "9b", 0.1588, 0.8412, 0.2408], ["S", "3a", 0, 0, 0.9541]], "relaxed_in": "r²SCAN+rVV10", "starting_structure": "a guess, made by putting other elements into another crystal's structure, and relaxing or resizing it with learned potentials"}, "ground_state": {"method": "r²SCAN+rVV10", "program": "dft", "energy_above_hull_meV_per_atom": 37, "magnetic_order": "none"}, "notes_on_the_results": {"notes": ["With spin–orbit coupling the conduction bottom is at a point near k = (0.47, 0.04, 0.51), so the electrons' masses may differ from these."]}, "run_times": {"this_property": ["r²SCAN+rVV10 single point with band energies (8 atoms, 54 k-points, bands at 35 k-points): 17 s on 4 vCPUs (AMD EPYC).", "r²SCAN+rVV10 single point with band energies, 4 runs (8 atoms, 54 k-points): from 20 s (bands at 320 k-points) to 24 s (bands at 212 k-points) on 16 vCPUs (AMD EPYC), summing to 86 s.", "BoltzTraP2, band interpolation and Boltzmann transport (8 atoms, 6 bands, 467 irreducible k-points): 4 s on 4 vCPUs (AMD EPYC).", "Together these used 24 vCPU-minutes."]}}